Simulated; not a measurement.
{"formula": "GaCr3TiSe8", "space_group": "R3m", "property": "effective masses", "method": {"name": "r²SCAN without spin–orbit coupling or phonons, as the bare bands' conductivity masses, averaged over each edge's carriers at 300 K", "program": "The DFT code and BoltzTraP2 26.3.1", "known_error": "We have no test on magnets, whose masses depend strongly on the functional."}, "notes": ["A carrier's mass is the harmonic mean over directions.", "The distance to the next band is the least at one k-point, among the states within 0.1 eV of the edge.", "Spin–orbit coupling splits a degenerate valence top, and can make the holes' density-of-states mass lighter.", "The moments are held in their order, which a real crystal may have lost at 300 K. Another order, even of nearly the same energy, can halve or double a heavy mass.", "The remaining notes are on the crystal's structure and ground state.", "r²SCAN can choose the wrong magnetic order, or give one to a crystal that really has none."], "caution": "The crystal's structure or ground state is in some doubt; see the notes after the results.", "values": {"electron_mass_mₑ": 0.51, "electron_masses_by_direction_mₑ": {"in the ab plane": 0.35, "along c": 6.9}, "electron_density_of_states_mass_mₑ": 0.67, "effective_density_of_conduction_states_at_300_K_per_cm3": 1.4e+19, "distance_to_the_next_conduction_band_of_its_spin_eV": 0.33, "hole_mass_mₑ": 1.7, "hole_masses_by_direction_mₑ": {"in the ab plane": 1.7, "along c": 1.9}, "hole_density_of_states_mass_mₑ": 3.0, "effective_density_of_valence_states_at_300_K_per_cm3": 1.3e+20, "distance_to_the_next_valence_band_of_its_spin_eV": 0.0}, "structure": {"cell": {"a": 7.411, "c": 17.917}, "sites": [["Ga", "3a", 0, 0, 0], ["Cr", "9b", 0.1587, 0.8413, 0.4576], ["Ti", "3a", 0, 0, 0.6002], ["Se", "3a", 0, 0, 0.3786], ["Se", "3a", 0, 0, 0.8647], ["Se", "9b", 0.153, 0.847, 0.7085], ["Se", "9b", 0.1675, 0.8325, 0.2026]], "relaxed_in": "r²SCAN", "starting_structure": "a guess, made by putting other elements into another crystal's structure, and relaxing or resizing it with learned potentials"}, "ground_state": {"method": "r²SCAN", "program": "dft", "energy_above_hull_meV_per_atom": 0, "magnetic_order": "antiferromagnetic", "kind_of_order_is_decided_in_this_method": false}, "notes_on_the_results": {"notes": ["Two bands of one spin meet at the valence top, to within 5 meV.", "The magnetic cell is twice as large as the crystal's primitive cell. That folds the bands, so the next band can be the same one, brought from another wavevector.", "The remaining notes are on the crystal's structure and ground state.", "The magnetic order is undecided, since the lowest states are too close to rank with confidence.", "The gap depends on the order: in r²SCAN and on the same k-points, another state, with a net moment of 9.0 μB per formula unit, has a gap that is 0.47 eV narrower.", "Without a U, the gap in r²SCAN of a compound with moments on an open d shell can be several times too narrow."]}, "run_times": {"this_property": ["r²SCAN single point with band energies, 6 runs (26 atoms, 98 k-points, spin-polarised): from 54 s (bands at 16 k-points) to 9.1 min (bands at 257 k-points) on 16 vCPUs, summing to 28 min.", "BoltzTraP2, band interpolation and Boltzmann transport (26 atoms, 14 bands, 415 irreducible k-points): 9 s on 4 vCPUs (Intel Xeon).", "Together these used 7.5 vCPU-hours."]}}